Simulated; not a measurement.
{"material": "I4/mmm Bi₂O₂Te(101) on P2/c LuTaO₄(010)", "family": "junctions of semiconductors and insulators", "design": {"substrate": "LuTaO4", "film": "Bi2O2Te", "fit": 1}, "method": "One abrupt interface between two stoichiometric slabs in vacuum, at 0 K, with the film strained to the substrate. Indices are on the axes of each space group's standard setting. Each crystal was relaxed beforehand in r²SCAN+rVV10 in VASP. The learned potential PET-MAD ranked its faces and endings, and with D3 chose the arrangement, and but for magnetic metals and some other magnets set the film's thinning and inner displacements and each slab's far face, which DFT holds as they are. r²SCAN+rVV10 in our DFT code (PAW, 480 eV, dipole correction) relaxed up to 6 Å on each side of the interface, and the same atoms of each slab alone, for up to three pairs of endings. The values are those of the pair with the highest work of separation less the cost of its two cuts, which is the potential's less what the bare slabs gain in DFT. Band edges are those of the unstrained bulk crystals in HSE06, plus any spin–orbit shift, lined up by the atoms' potentials in each slab's middle, and followed to the interface along any field there. The spin–orbit shifts of Bi₂O₂Te are HSE06's own, on that build. They're how far the whole zone's edges move, against the mean potential, when the coupling is turned on. The spin–orbit shifts of LuTaO₄ are from r²SCAN in VASP. A bare slab's levels follow its field only until a band edge reaches the Fermi level, but the dipole follows it all the way, as the joined cell's levels do.", "check_against_measurements": {"summary": "The valence offsets were compared with published measurements on 103 pairs, whatever face was measured, and the conduction offsets on 40, many of them derived from measured gaps. They were 0.91 and 0.93 eV off (root mean square). Half of the valence offsets were within 0.38 eV, but 19 missed by over 1 eV, and the worst by 3.9 eV. Sorted afterwards, those with a face that is said to be made neutral by a partly filled plane, or with a warning of a field, did no better than predicting no change, and those with a gap of over 6 eV were about 1.2 eV off. The work and the dipole are unchecked. About a fifth of the library was added after this comparison: most of its magnets, ordered alloys and semimetals, every crystal of over 24 atoms, and those with Pr, Nd or a noble gas.", "properties": {"valence offset": {"bar": "missed, with a mean error in a change of 0.92 eV, against a bar of 0.35 and 1.76 for predicting no change", "least_change_taken_as_resolved": "0.95 eV"}, "conduction offset": {"bar": "missed, with a mean error in a change of 0.70 eV, against a bar of 0.35 and 1.42 for predicting no change", "least_change_taken_as_resolved": "0.95 eV"}}}, "known_limit": "Where our DFT code holds a lanthanide's 4f shell in the core, it uses pslibrary's PAW files with an added f projector. That projector was set by agreement with VASP, so a repeat in VASP isn't wholly independent. Our DFT code often warns that a k-mesh, which is shifted off Γ, lacks the crystal's symmetry. For 107 bulk crystals with that warning, the HSE06 gaps were within 0.1 eV of VASP's. Its effect on the slabs is untested.", "warnings": ["The 4f electrons of Lu are held in the core, as for a trivalent atom, by pslibrary's PAW files with an added f projector that was set by agreement with VASP.", "Nothing tests how far the two crystals would react in time, or whether this interface could be grown. Other faces, endings or oxygen contents can give very different values."], "caution": "Some of these results are doubtful; see the notes after them.", "substrate": {"formula": "LuTaO4", "space_group": "P2/c", "lattice_lengths_A": null, "face": "(010)", "cells_in_the_ending": 1, "outer_planes_before_relaxing": "O₂, Lu at 0.8 Å, Ta at 1.2 Å, O₂ at 1.9 Å", "on_the_relaxed_bare_face": "each element's outermost atom lies at a depth of 0.0 Å for O, 1.0 Å for Lu and 1.1 Å for Ta", "hse06_gap_eV": 5.7, "r2scan_rvv10_gap_without_spin_orbit_coupling_eV": 4.63, "spin_orbit_coupling_included": true, "bare_ionisation_energy_eV": 8.83, "bare_electron_affinity_eV": 3.13}, "film": {"formula": "Bi2O2Te", "space_group": "I4/mmm", "lattice_lengths_A": [3.98, 3.98, 12.696], "face": "(101)", "cells_in_the_ending": 1, "outer_planes_before_relaxing": "Bi, O at 0.4 Å, Te at 1.3 Å, O at 2.3 Å", "on_the_relaxed_bare_face": "each element's outermost atom lies at a depth of 0.0 Å for Bi, 0.3 Å for O and 1.0 Å for Te", "note": "The lattice lengths are the unstrained crystal's, and the bare levels the strained film's.", "hse06_gap_eV": 0.1, "r2scan_rvv10_gap_without_spin_orbit_coupling_eV": 0.18, "spin_orbit_coupling_included": true, "bare_ionisation_energy_eV": 4.08, "bare_electron_affinity_eV": 3.98}, "fit": null, "values": {"valence_offset_eV": 4.45, "conduction_offset_eV": -1.15, "work_of_separation_J_per_m2": 0.31, "shortest_distance_across_A": 2.85, "interface_dipole_eV": -0.27, "alignment": "straddling (type I), with the lower conduction edge in Bi₂O₂Te and the higher valence edge in Bi₂O₂Te"}, "standard_errors": {}, "definitions": {"valence_offset_eV": "The film's valence edge less the substrate's.", "conduction_offset_eV": "The film's conduction edge less the substrate's.", "work_of_separation_J_per_m2": "The energy to part the interface into two relaxed slabs, with the film still strained.", "shortest_distance_across_A": "The shortest distance between an atom of the substrate and one of the film.", "interface_dipole_eV": "How far joining raises the film's levels against the substrate's, from where a common vacuum level puts them."}, "search": ["the learned potential PET-MAD, with D3's dispersion, relaxed 32 placings, and has a work of separation of 0.44 J/m² for this one", "LuTaO₄ ends, before relaxing and in one cell of its face, in O₂, Lu at 0.8 Å, Ta at 1.2 Å, O₂ at 1.9 Å", "Bi₂O₂Te ends, before relaxing and in one cell of its face, in Bi, O at 0.4 Å, Te at 1.3 Å, O at 2.3 Å"], "other_endings": [], "bonding": "shortest distance across 2.85 Å (Bi–O, the film's atom first); contacts within 1.17 times their covalent radii and 0.7 Å of both atoms' shortest: none", "structure": {"cell_A": [[-4.493, 5.161, 0.0], [-10.57, -5.161, 0.0], [0.0, 0.0, 57.6]], "symbols": "O O Lu Ta O O O O Ta Lu O O O O Lu Ta O O O O Ta Lu O O O O Lu Ta O O O O Ta Lu O O O O Lu Ta O O O O Ta Lu O O O O Lu Ta O O O O Ta Lu O O O O Lu Ta O O O O Ta Lu O O O O Lu Ta O O O O Ta Lu O O O O Lu Ta O O O O Ta Lu O O O O Lu Ta O O O O Ta Lu O O O O Lu Ta O O O O Ta Lu O O O O Lu Ta O O O O Ta Lu O O O O Lu Ta O O O O Ta Lu O O Bi O Te O Bi Bi O Te O Bi Bi O Te O Bi Bi O Te O Bi Bi O Te O Bi Bi O Te O Bi Bi O Te O Bi Bi O Te O Bi Bi O Te O Bi Bi O Te O Bi Bi O Te O Bi Bi O Te O Bi Bi O Te O Bi Bi O Te O Bi Bi O Te O Bi Bi O Te O Bi Bi O Te O Bi Bi O Te O Bi", "substrate_atoms": 144, "positions_from_the_learned_potential_A": [[-8.39, 2.39, 6.55], [-6.41, 0.19, 6.55], [-5.16, -1.29, 7.51], [-7.4, 1.29, 7.64], [-3.71, 0.05, 8.4], [-6.07, 2.53, 8.4], [-6.36, -0.03, 9.21], [-8.44, 2.61, 9.21], [-7.14, 3.87, 9.9], [-4.89, 1.29, 10.26], [-5.97, 3.03, 11.08], [-3.81, -0.46, 11.08], [-8.59, 2.11, 11.97], [-6.21, 0.47, 11.97], [-5.15, -1.29, 12.78], [-7.4, 1.29, 13.16], [-3.69, -0.0, 13.87], [-6.09, 2.58, 13.87], [-6.35, 0.0, 14.59], [-8.45, 2.58, 14.59], [-2.64, -1.29, 15.3], [-4.89, 1.29, 15.68], [-5.94, 3.05, 16.49], [-3.83, -0.47, 16.49], [-8.59, 2.11, 17.34], [-6.21, 0.47, 17.34], [-5.15, -1.29, 18.16], [-7.4, 1.29, 18.53], [-3.69, -0.0, 19.24], [-6.09, 2.58, 19.24], [-6.35, 0.0, 19.96], [-8.45, 2.58, 19.96], [-2.64, -1.29, 20.67], [-4.89, 1.29, 21.05], [-5.94, 3.05, 21.86], [-3.83, -0.47, 21.86], [-8.55, 2.12, 22.78], [-6.22, 0.45, 22.79], [-5.15, -1.3, 23.55], [-7.39, 1.29, 23.95], [-3.69, 0.01, 24.65], [-6.09, 2.57, 24.65], [-6.32, -0.01, 25.52], [-8.47, 2.59, 25.47], [-7.13, 3.86, 26.14], [-4.89, 1.31, 26.47], [-6.09, 2.9, 27.32], [-3.61, -0.24, 27.31], [-3.37, 2.39, 6.55], [-1.39, 0.19, 6.55], [-4.63, 3.87, 7.51], [-2.38, 1.29, 7.64], [-13.75, 0.05, 8.4], [-11.62, -2.63, 8.4], [-1.33, -0.03, 9.21], [-3.42, 2.61, 9.21], [-12.68, -1.29, 9.9], [-10.44, -3.87, 10.26], [-11.52, -2.13, 11.08], [-13.85, -0.46, 11.08], [-3.57, 2.11, 11.97], [-1.19, 0.47, 11.97], [-4.62, 3.87, 12.78], [-2.38, 1.29, 13.16], [-13.73, -0.0, 13.87], [-11.64, -2.58, 13.87], [-1.33, 0.0, 14.59], [-3.43, 2.58, 14.59], [-12.68, -1.29, 15.3], [-10.44, -3.87, 15.68], [-11.49, -2.11, 16.49], [-13.87, -0.47, 16.49], [-3.57, 2.11, 17.34], [-1.19, 0.47, 17.34], [-4.62, 3.87, 18.16], [-2.38, 1.29, 18.53], [-13.73, -0.0, 19.24], [-11.64, -2.58, 19.24], [-1.33, 0.0, 19.96], [-3.43, 2.58, 19.96], [-12.68, -1.29, 20.67], [-10.44, -3.87, 21.05], [-11.49, -2.11, 21.86], [-13.87, -0.47, 21.86], [-3.56, 2.13, 22.78], [-1.23, 0.46, 22.76], [-4.63, 3.88, 23.54], [-2.4, 1.29, 23.94], [-13.72, 0.02, 24.63], [-11.66, -2.6, 24.63], [-1.3, -0.04, 25.41], [-3.45, 2.61, 25.51], [-12.67, -1.3, 26.19], [-10.43, -3.86, 26.26], [-11.67, -2.39, 27.28], [-13.61, -0.12, 27.29], [-8.92, -2.77, 6.55], [-11.43, 0.19, 6.55], [-10.18, -1.29, 7.51], [-7.93, -3.87, 7.64], [-8.73, 0.05, 8.4], [-6.6, -2.63, 8.4], [-11.38, -0.03, 9.21], [-8.97, -2.55, 9.21], [-7.66, -1.29, 9.9], [-9.91, 1.29, 10.26], [-6.5, -2.13, 11.08], [-8.83, -0.46, 11.08], [-9.12, -3.05, 11.97], [-11.23, 0.47, 11.97], [-10.17, -1.29, 12.78], [-7.93, -3.87, 13.16], [-8.71, -0.0, 13.87], [-6.62, -2.58, 13.87], [-11.37, 0.0, 14.59], [-8.97, -2.58, 14.59], [-7.66, -1.29, 15.3], [-9.91, 1.29, 15.68], [-6.47, -2.11, 16.49], [-8.85, -0.47, 16.49], [-9.12, -3.05, 17.34], [-11.23, 0.47, 17.34], [-10.17, -1.29, 18.16], [-7.93, -3.87, 18.53], [-8.71, -0.0, 19.24], [-6.62, -2.58, 19.24], [-11.37, 0.0, 19.96], [-8.97, -2.58, 19.96], [-7.66, -1.29, 20.67], [-9.91, 1.29, 21.05], [-6.47, -2.11, 21.86], [-8.85, -0.47, 21.86], [-9.09, -3.04, 22.76], [-11.24, 0.46, 22.76], [-10.17, -1.29, 23.54], [-12.41, 1.29, 23.92], [-8.69, 0.01, 24.64], [-6.61, -2.6, 24.64], [-11.34, -0.06, 25.43], [-9.0, -2.52, 25.41], [-7.68, -1.27, 26.17], [-9.93, 1.27, 26.34], [-6.7, -2.39, 27.3], [-8.68, -0.22, 27.29], [-5.4, 2.22, 51.05], [-7.67, 2.42, 50.79], [-2.68, 1.08, 50.1], [-5.7, 2.89, 48.99], [-7.99, 3.08, 48.75], [-4.92, 1.3, 47.42], [-7.24, 1.54, 47.1], [-2.22, -0.01, 46.16], [-5.21, 1.86, 45.21], [-7.49, 2.07, 44.84], [-4.48, 0.27, 43.64], [-6.76, 0.48, 43.27], [-6.23, 4.08, 42.32], [-4.72, 0.79, 41.37], [-7.0, 0.99, 41.0], [-3.99, -0.81, 39.81], [-2.75, 1.12, 39.44], [-5.74, 3.0, 38.48], [-4.24, -0.29, 37.53], [-2.99, 1.63, 37.16], [-7.99, 3.28, 35.97], [-2.26, 0.04, 35.6], [-5.25, 1.92, 34.67], [-3.74, -1.37, 33.7], [-2.48, 0.58, 33.37], [-7.51, 2.25, 32.08], [-6.28, 4.18, 31.81], [-4.8, 1.01, 30.32], [-7.85, 2.93, 30.02], [-2.16, -0.4, 29.71], [-8.93, 0.5, 51.05], [-11.19, 0.69, 50.79], [-6.21, -0.64, 50.1], [-9.23, 1.17, 48.99], [-11.51, 1.36, 48.75], [-8.45, -0.42, 47.42], [-10.77, -0.18, 47.1], [-5.74, -1.73, 46.16], [-8.74, 0.14, 45.21], [-11.01, 0.35, 44.84], [-8.0, -1.45, 43.64], [-10.28, -1.24, 43.27], [-9.75, 2.35, 42.32], [-8.25, -0.93, 41.37], [-10.52, -0.73, 41.0], [-7.51, -2.53, 39.81], [-6.27, -0.6, 39.44], [-9.26, 1.28, 38.48], [-7.76, -2.01, 37.53], [-6.51, -0.09, 37.16], [-11.51, 1.56, 35.97], [-5.78, -1.68, 35.6], [-8.77, 0.2, 34.71], [-7.25, -3.07, 33.74], [-6.09, -1.16, 33.4], [-11.02, 0.5, 32.04], [-9.79, 2.46, 31.83], [-8.28, -0.89, 30.85], [-11.35, 1.14, 29.98], [-5.66, -2.0, 29.76], [-12.45, -1.22, 51.05], [-4.14, 4.14, 50.79], [-9.73, -2.36, 50.1], [-12.75, -0.55, 48.99], [-4.47, 4.8, 48.75], [-11.97, -2.14, 47.42], [-3.72, 3.26, 47.1], [-9.27, -3.45, 46.16], [-12.26, -1.58, 45.21], [-3.97, 3.79, 44.84], [-11.52, -3.17, 43.64], [-3.23, 2.2, 43.27], [-13.27, 0.63, 42.32], [-11.77, -2.66, 41.37], [-3.48, 2.71, 41.0], [-11.03, -4.25, 39.81], [-9.79, -2.32, 39.44], [-12.78, -0.44, 38.48], [-11.28, -3.73, 37.53], [-10.04, -1.81, 37.16], [-4.47, 5.0, 35.97], [-9.3, -3.4, 35.6], [-12.3, -1.51, 34.72], [-10.81, -4.8, 33.73], [-9.61, -2.83, 33.36], [-3.95, 3.92, 32.02], [-13.29, 0.74, 31.84], [-11.79, -2.58, 30.88], [-4.23, 4.66, 30.02], [-9.1, -3.85, 29.74]], "relaxed_positions_A": [[-8.39, 2.39, 6.55], [-6.41, 0.19, 6.55], [-5.16, -1.29, 7.51], [-7.4, 1.29, 7.64], [-3.71, 0.05, 8.4], [-6.07, 2.53, 8.4], [-6.36, -0.03, 9.21], [-8.44, 2.61, 9.21], [-7.14, 3.87, 9.9], [-4.89, 1.29, 10.26], [-5.97, 3.03, 11.08], [-3.81, -0.46, 11.08], [-8.59, 2.11, 11.97], [-6.21, 0.47, 11.97], [-5.15, -1.29, 12.78], [-7.4, 1.29, 13.16], [-3.69, -0.0, 13.87], [-6.09, 2.58, 13.87], [-6.35, 0.0, 14.59], [-8.45, 2.58, 14.59], [-2.64, -1.29, 15.3], [-4.89, 1.29, 15.68], [-5.94, 3.05, 16.49], [-3.83, -0.47, 16.49], [-8.59, 2.11, 17.34], [-6.21, 0.47, 17.34], [-5.15, -1.29, 18.16], [-7.4, 1.29, 18.53], [-3.69, -0.0, 19.24], [-6.09, 2.58, 19.24], [-6.35, 0.0, 19.96], [-8.45, 2.58, 19.96], [-2.64, -1.29, 20.67], [-4.89, 1.29, 21.05], [-5.94, 3.05, 21.86], [-3.83, -0.47, 21.86], [-8.58, 2.12, 22.73], [-6.21, 0.44, 22.74], [-5.15, -1.3, 23.55], [-7.39, 1.28, 23.9], [-3.7, -0.0, 24.59], [-6.1, 2.56, 24.58], [-6.32, -0.02, 25.44], [-8.49, 2.58, 25.4], [-7.13, 3.84, 26.1], [-4.88, 1.28, 26.41], [-6.11, 2.82, 27.23], [-3.63, -0.26, 27.23], [-3.37, 2.39, 6.55], [-1.39, 0.19, 6.55], [-4.63, 3.87, 7.51], [-2.38, 1.29, 7.64], [-13.75, 0.05, 8.4], [-11.62, -2.63, 8.4], [-1.33, -0.03, 9.21], [-3.42, 2.61, 9.21], [-12.68, -1.29, 9.9], [-10.44, -3.87, 10.26], [-11.52, -2.13, 11.08], [-13.85, -0.46, 11.08], [-3.57, 2.11, 11.97], [-1.19, 0.47, 11.97], [-4.62, 3.87, 12.78], [-2.38, 1.29, 13.16], [-13.73, -0.0, 13.87], [-11.64, -2.58, 13.87], [-1.33, 0.0, 14.59], [-3.43, 2.58, 14.59], [-12.68, -1.29, 15.3], [-10.44, -3.87, 15.68], [-11.49, -2.11, 16.49], [-13.87, -0.47, 16.49], [-3.57, 2.11, 17.34], [-1.19, 0.47, 17.34], [-4.62, 3.87, 18.16], [-2.38, 1.29, 18.53], [-13.73, -0.0, 19.24], [-11.64, -2.58, 19.24], [-1.33, 0.0, 19.96], [-3.43, 2.58, 19.96], [-12.68, -1.29, 20.67], [-10.44, -3.87, 21.05], [-11.49, -2.11, 21.86], [-13.87, -0.47, 21.86], [-3.58, 2.13, 22.74], [-1.21, 0.46, 22.72], [-4.64, 3.87, 23.54], [-2.4, 1.27, 23.9], [-13.73, 0.01, 24.58], [-11.65, -2.61, 24.57], [-1.3, -0.05, 25.37], [-3.46, 2.58, 25.44], [-12.67, -1.33, 26.15], [-10.43, -3.89, 26.23], [-11.66, -2.44, 27.21], [-13.63, -0.16, 27.2], [-8.92, -2.77, 6.55], [-11.43, 0.19, 6.55], [-10.18, -1.29, 7.51], [-7.93, -3.87, 7.64], [-8.73, 0.05, 8.4], [-6.6, -2.63, 8.4], [-11.38, -0.03, 9.21], [-8.97, -2.55, 9.21], [-7.66, -1.29, 9.9], [-9.91, 1.29, 10.26], [-6.5, -2.13, 11.08], [-8.83, -0.46, 11.08], [-9.12, -3.05, 11.97], [-11.23, 0.47, 11.97], [-10.17, -1.29, 12.78], [-7.93, -3.87, 13.16], [-8.71, -0.0, 13.87], [-6.62, -2.58, 13.87], [-11.37, 0.0, 14.59], [-8.97, -2.58, 14.59], [-7.66, -1.29, 15.3], [-9.91, 1.29, 15.68], [-6.47, -2.11, 16.49], [-8.85, -0.47, 16.49], [-9.12, -3.05, 17.34], [-11.23, 0.47, 17.34], [-10.17, -1.29, 18.16], [-7.93, -3.87, 18.53], [-8.71, -0.0, 19.24], [-6.62, -2.58, 19.24], [-11.37, 0.0, 19.96], [-8.97, -2.58, 19.96], [-7.66, -1.29, 20.67], [-9.91, 1.29, 21.05], [-6.47, -2.11, 21.86], [-8.85, -0.47, 21.86], [-9.11, -3.04, 22.72], [-11.23, 0.45, 22.72], [-10.18, -1.3, 23.54], [-12.42, 1.28, 23.89], [-8.7, -0.0, 24.58], [-6.62, -2.61, 24.59], [-11.34, -0.07, 25.37], [-9.02, -2.54, 25.36], [-7.69, -1.27, 26.13], [-9.94, 1.27, 26.28], [-6.72, -2.41, 27.22], [-8.7, -0.2, 27.21], [-5.34, 2.3, 51.08], [-7.6, 2.49, 50.82], [-2.62, 1.16, 50.13], [-5.64, 2.97, 49.02], [-7.93, 3.16, 48.78], [-4.86, 1.38, 47.45], [-7.18, 1.62, 47.13], [-2.16, 0.07, 46.19], [-5.15, 1.94, 45.24], [-7.43, 2.15, 44.86], [-4.41, 0.35, 43.67], [-6.7, 0.56, 43.3], [-6.16, 4.15, 42.35], [-4.66, 0.86, 41.4], [-6.94, 1.07, 41.03], [-3.93, -0.73, 39.84], [-2.68, 1.2, 39.46], [-5.68, 3.08, 38.51], [-4.17, -0.21, 37.56], [-2.93, 1.71, 37.19], [-7.93, 3.36, 36.0], [-2.2, 0.12, 35.63], [-5.19, 1.99, 34.66], [-3.69, -1.28, 33.7], [-2.43, 0.71, 33.44], [-7.45, 2.38, 32.09], [-6.21, 4.3, 31.81], [-4.77, 1.07, 30.24], [-7.77, 3.07, 30.03], [-2.07, -0.24, 29.75], [-8.87, 0.58, 51.08], [-11.13, 0.77, 50.82], [-6.15, -0.56, 50.13], [-9.16, 1.25, 49.02], [-11.45, 1.44, 48.78], [-8.39, -0.34, 47.45], [-10.71, -0.1, 47.13], [-5.68, -1.65, 46.19], [-8.68, 0.22, 45.24], [-10.95, 0.43, 44.86], [-7.94, -1.37, 43.67], [-10.22, -1.16, 43.3], [-9.69, 2.43, 42.35], [-8.19, -0.86, 41.4], [-10.46, -0.65, 41.03], [-7.45, -2.45, 39.84], [-6.21, -0.52, 39.46], [-9.2, 1.36, 38.51], [-7.7, -1.93, 37.56], [-6.45, -0.01, 37.19], [-11.45, 1.64, 36.0], [-5.72, -1.6, 35.63], [-8.7, 0.27, 34.71], [-7.19, -2.99, 33.75], [-6.05, -1.06, 33.45], [-10.96, 0.61, 32.05], [-9.73, 2.55, 31.81], [-8.2, -0.83, 30.82], [-11.32, 1.21, 29.98], [-5.55, -1.9, 29.77], [-12.39, -1.14, 51.08], [-4.08, 4.21, 50.82], [-9.67, -2.28, 50.13], [-12.69, -0.47, 49.02], [-4.4, 4.88, 48.78], [-11.91, -2.06, 47.45], [-3.66, 3.34, 47.13], [-9.21, -3.37, 46.19], [-12.2, -1.5, 45.24], [-3.91, 3.87, 44.86], [-11.46, -3.09, 43.67], [-3.17, 2.28, 43.3], [-13.21, 0.71, 42.35], [-11.71, -2.58, 41.4], [-3.42, 2.79, 41.03], [-10.97, -4.17, 39.84], [-9.73, -2.24, 39.46], [-12.72, -0.36, 38.51], [-11.22, -3.65, 37.56], [-9.97, -1.73, 37.19], [-4.41, 5.08, 36.0], [-9.24, -3.32, 35.63], [-12.24, -1.45, 34.71], [-10.75, -4.71, 33.74], [-9.54, -2.74, 33.42], [-3.9, 4.06, 32.03], [-13.23, 0.83, 31.85], [-11.75, -2.53, 30.87], [-4.16, 4.77, 30.02], [-9.03, -3.7, 29.77]], "largest_force_eV_per_A": 0.048}, "notes_on_the_results": {"warnings": ["Spin–orbit coupling may close or invert Bi₂O₂Te's gap, so its edges may be out by a few tenths of an eV.", "The comparison with measurements had no search of the whole zone, and took every spin–orbit shift from r²SCAN, so it doesn't test how the edges of Bi₂O₂Te are found here."], "why_null": "Values of lattice_lengths_A and fit that aren't known to be sound are left out."}, "run_times": ["structure search with the learned potential PET-MAD and D3 (234 atoms): 644 s on 16 vCPUs (AMD EPYC).", "r²SCAN+rVV10 potentials and edges of a bulk crystal in our DFT code (12 atoms): 5 s on 16 vCPUs (AMD EPYC).", "HSE06 band edges of a bulk crystal in our DFT code (12 atoms): 39 s on 16 vCPUs (AMD EPYC).", "r²SCAN+rVV10 potentials and edges of a bulk crystal in our DFT code (5 atoms): 5 s on 16 vCPUs (Intel Xeon).", "HSE06 band edges of a bulk crystal in our DFT code (5 atoms): 6 s on 16 vCPUs (AMD EPYC).", "r²SCAN+rVV10 relaxation of a slab in our DFT code, 4 runs (144 to 234 atoms): 763 to 14,744 s each on 16 vCPUs (AMD EPYC, Intel Xeon).", "r²SCAN+rVV10 single point of a slab in our DFT code, 2 runs (144 to 234 atoms): 405 to 3,897 s each on 16 vCPUs (Intel Xeon).", "r²SCAN+rVV10 relaxation of a slab in our DFT code (90 atoms): 426 s on 16 vCPUs (Intel Xeon).", "r²SCAN+rVV10 single point of a slab in our DFT code (90 atoms): 89 s on 16 vCPUs (Intel Xeon).", "HSE06 band edges of LuTaO₄, at listed points and over the zone, in our DFT code (12 atoms): 16 s on 16 vCPUs (AMD EPYC).", "HSE06 band edges of Bi₂O₂Te, at listed points and over the zone, in our DFT code (5 atoms): 12 s on 16 vCPUs (AMD EPYC).", "HSE06 band edges of Bi₂O₂Te over the zone, without and with spin–orbit coupling, each started from r²SCAN, in our DFT code (5 atoms): 234 s on 16 vCPUs (Intel Xeon)."]}